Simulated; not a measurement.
{"formula": "CsPd2F6", "space_group": "Fd-3m", "property": "magnetic ground state among collinear orders", "method": {"name": "r²SCAN", "program": "dft", "known_error": "On oxides and halides that come out as metals without a U in our tests, it told rightly whether a magnet has a net moment or is an antiferromagnet in 25 of 44, and gave moments to 32 of 38 that have no magnetic order. Its competing phases and elements may have used any of our builds. Put on one zero, their energies agreed within 0.13 meV per atom in nine of ten, but about one magnetic run in fifty ended in another state."}, "notes": ["The moments are spins alone, and a site's is that within a sphere whose radius is about 0.4 of its atom's shortest bond.", "The polarisation is averaged over about 0.1 eV.", "Without a U, r²SCAN can turn an insulating oxide or halide with moments into a metal.", "r²SCAN can give a metal moments that are too large, or that the real one lacks, and can choose the wrong order."], "caution": "Some of these results are doubtful; see the notes after them.", "values": {"magnetic_order": "ferromagnetic", "kind_of_order_is_decided_in_this_method": true, "net_moment_μB_per_formula_unit": 3.0, "magnetisation_T": 0.22, "site_moments_μB": {"Pd": 1.06, "F": 0.1}, "spin_polarisation_at_fermi_level_percent": 100, "whole_band_gap_of_the_insulating_spin_eV": 1.8, "list_of_orders": [{"order": "parallel spins", "energy_meV_per_magnetic_atom": 0}, {"order": "spins opposed in 1/4 of the Pd–Pd pairs at 3.81 Å and half at 6.60 Å", "energy_meV_per_magnetic_atom": 23}, {"order": "spins opposed in 1/3 of the Pd–Pd pairs at 3.81 Å and 2/3 at 6.60 Å", "energy_meV_per_magnetic_atom": 29}, {"order": "spins opposed in 2/3 of the Pd–Pd pairs at 3.81 Å and 2/3 at 6.60 Å", "energy_meV_per_magnetic_atom": 55}]}, "structure": {"origin_choice": 2, "cell": {"a": 10.783}, "sites": [["Cs", "8a", 0.125, 0.125, 0.125], ["Pd", "16d", 0.5, 0.5, 0.5], ["F", "48f", 0.4234, 0.125, 0.125]], "relaxed_in": "r²SCAN", "starting_structure": "a guess, made by putting other elements into another crystal's structure, and relaxing or resizing it with learned potentials"}, "ground_state": {"method": "r²SCAN", "program": "dft", "energy_above_hull_meV_per_atom": 30}, "notes_on_the_results": {"notes": ["By their coarse meshes of k-points, the list's energies can be several meV off.", "The crystal's relaxation began in space group Imma with 18 atoms in the primitive cell, and ended within 0.03 Å of the higher symmetry of space group Fd-3m.", "This is the lowest state found from six collinear starts. The list's distances and energies, per Pd, are from rougher runs with fewer k-points, on the structure relaxed from parallel spins. With the two compared states relaxed and with the full k-points, the best other state lies 17.1 meV per Pd higher. The list leaves out further states, from +70 up.", "The best other state, which lay at +23 meV per Pd in the rougher runs, has relaxed into a structure that differs from the ground state's by a strain of up to 0.7% and shifts of up to 0.12 Å. A start with parallel spins that is relaxed from there reaches no clearly lower form.", "It is a half-metal, with its gap in the minority spin."]}}